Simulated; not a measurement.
{"series": "Paramagnetic pairs with Mo on a site of In in bixbyite In₂O₃, at the charge 0", "what_changes": "its partner (a small v is a vacancy)", "about": "These values are gathered from the members' own records, and the series may have further members that aren't given here. A pair of members is compared in the methods that have both. The methods disagree on it if two put it in opposite orders, each by more than any stated margin, and it's otherwise too close to tell if one is within that margin. Signs are counted likewise. A percentage is null where the mean size is within the margin. Agreement between methods doesn't show that they're right.", "quantities": [{"quantity": "the principal hyperfine coupling of ¹¹⁵In, for the shell and along the axis where it's largest in HSE06, in MHz", "methods_and_checks": ["These are calculated by DFT in VASP, in HSE06, a dielectric-dependent PBE0, r²SCAN and PBEsol, all at HSE06's static structure, with no spin–orbit coupling. Even in the hybrids, a small isotropic part can be off by tens of per cent or more for that reason, as each record's tests on radicals show. Each cell has one k-point. For the same spin density a coupling goes as 1/S. Against measured couplings, HSE06's median error in size was 7% for nuclei other than transition-metal guests' own, which passed our check, and 39% for those, which missed it: d³ and d⁵ ions were too small, and the d⁷ and d⁸ ions of Co, Ni and Cu too large."], "members": [{"member": "F_i, S = 1", "note": "on site 2 of In's 2 kinds (6 O at a mean 2.19 Å in the crystal). In PBEsol this coupling differs between the one k-point and a mesh by 49% of the larger.", "HSE06": 132.0, "DD-PBE0": 134.0, "r²SCAN": 158.0, "PBEsol": 94.9}, {"member": "O_i, S = 1/2", "note": "on site 2 of In's 2 kinds (6 O at a mean 2.19 Å in the crystal)", "HSE06": 209.0, "DD-PBE0": 212.0, "r²SCAN": 260.0, "PBEsol": 242.0}], "agreement": {"margin": 1.0, "all methods": {"on_each_member's_sign": {"agree": 2, "disagree": 0}, "on_each_pair's_order": {"agree": 1, "disagree": 0}}, "DD-PBE0 against HSE06": {"on_each_member's_sign": {"agree": 2, "disagree": 0}, "on_each_pair's_order": {"agree": 1, "disagree": 0}, "mean_difference": 2.5, "mean_absolute_difference_as_percent_of_the_mean_size": 1.5, "mean_absolute_difference_in_changes_between_members_as_percent_of_their_mean_size": 1.3}, "r²SCAN against HSE06": {"on_each_member's_sign": {"agree": 2, "disagree": 0}, "on_each_pair's_order": {"agree": 1, "disagree": 0}, "mean_difference": 38.5, "mean_absolute_difference_as_percent_of_the_mean_size": 22.6, "mean_absolute_difference_in_changes_between_members_as_percent_of_their_mean_size": 32.5}, "PBEsol against HSE06": {"on_each_member's_sign": {"agree": 2, "disagree": 0}, "on_each_pair's_order": {"agree": 1, "disagree": 0}, "mean_difference": -2.05, "mean_absolute_difference_as_percent_of_the_mean_size": 20.6, "mean_absolute_difference_in_changes_between_members_as_percent_of_their_mean_size": 91.0}}}, {"quantity": "the principal hyperfine coupling of ¹⁷O, for the shell and along the axis where it's largest in HSE06, in MHz", "methods_and_checks": ["These are calculated by DFT in VASP, in HSE06, a dielectric-dependent PBE0, r²SCAN and PBEsol, all at HSE06's static structure, with no spin–orbit coupling. Even in the hybrids, a small isotropic part can be off by tens of per cent or more for that reason, as each record's tests on radicals show. Each cell has one k-point. For the same spin density a coupling goes as 1/S. Against measured couplings, HSE06's median error in size was 7% for nuclei other than transition-metal guests' own, which passed our check, and 39% for those, which missed it: d³ and d⁵ ions were too small, and the d⁷ and d⁸ ions of Co, Ni and Cu too large."], "members": [{"member": "F_i, S = 1", "note": "on site 2 of In's 2 kinds (6 O at a mean 2.19 Å in the crystal)", "HSE06": -6.33, "DD-PBE0": -6.38, "r²SCAN": -8.72, "PBEsol": -6.97}, {"member": "O_i, S = 1/2", "note": "on site 2 of In's 2 kinds (6 O at a mean 2.19 Å in the crystal). In PBEsol this coupling differs between the one k-point and a mesh by 13% of the larger.", "HSE06": 14.4, "DD-PBE0": 13.9, "r²SCAN": 13.8, "PBEsol": 5.94}], "agreement": {"margin": 1.0, "all methods": {"on_each_member's_sign": {"agree": 2, "disagree": 0}, "on_each_pair's_order": {"agree": 1, "disagree": 0}}, "DD-PBE0 against HSE06": {"on_each_member's_sign": {"agree": 2, "disagree": 0}, "on_each_pair's_order": {"agree": 1, "disagree": 0}, "mean_difference": -0.275, "mean_absolute_difference_as_percent_of_the_mean_size": 2.7, "mean_absolute_difference_in_changes_between_members_as_percent_of_their_mean_size": 2.2}, "r²SCAN against HSE06": {"on_each_member's_sign": {"agree": 2, "disagree": 0}, "on_each_pair's_order": {"agree": 1, "disagree": 0}, "mean_difference": -1.5, "mean_absolute_difference_as_percent_of_the_mean_size": 14.4, "mean_absolute_difference_in_changes_between_members_as_percent_of_their_mean_size": 8.6}, "PBEsol against HSE06": {"on_each_member's_sign": {"agree": 2, "disagree": 0}, "on_each_pair's_order": {"agree": 1, "disagree": 0}, "mean_difference": -4.55, "mean_absolute_difference_as_percent_of_the_mean_size": 43.9, "mean_absolute_difference_in_changes_between_members_as_percent_of_their_mean_size": 37.7}}}]}